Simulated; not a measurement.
{"material": "R-3m CuGaO₂(01-12) on Fm-3m NiO(100)", "family": "junctions of semiconductors and insulators", "design": {"substrate": "NiO", "film": "CuGaO2", "fit": 1}, "method": "One abrupt interface between two stoichiometric slabs in vacuum, at 0 K, with the film strained to the substrate. Indices are on the axes of each space group's standard setting. Each crystal was relaxed beforehand in r²SCAN+rVV10 in VASP. The learned potential PET-MAD ranked its faces and endings, and with D3 chose the arrangement, and but for magnetic metals and some other magnets set the film's thinning and inner displacements and each slab's far face, which DFT holds as they are. r²SCAN+rVV10 in our DFT code (PAW, 480 eV, dipole correction) relaxed up to 6 Å on each side of the interface, and the same atoms of each slab alone, for up to three pairs of endings. The values are those of the pair with the highest work of separation less the cost of its two cuts, which is the potential's less what the bare slabs gain in DFT. Band edges are those of the unstrained bulk crystals in HSE06, plus any spin–orbit shift from r²SCAN in VASP, lined up by the atoms' potentials in each slab's middle, and followed to the interface along any field there.", "check_against_measurements": {"summary": "The valence offsets were compared with published measurements on 103 pairs, whatever face was measured, and the conduction offsets on 40, many of them derived from measured gaps. They were 0.91 and 0.93 eV off (root mean square). Half of the valence offsets were within 0.38 eV, but 19 missed by over 1 eV, and the worst by 3.9 eV. Sorted afterwards, those with a face that is said to be made neutral by a partly filled plane, or with a warning of a field, did no better than predicting no change, and those with a gap of over 6 eV were about 1.2 eV off. The work and the dipole are unchecked. About a fifth of the library was added after this comparison: most of its magnets, ordered alloys and semimetals, every crystal of over 24 atoms, and those with Pr, Nd or a noble gas.", "properties": {"valence offset": {"bar": "missed, with a mean error in a change of 0.92 eV, against a bar of 0.35 and 1.76 for predicting no change", "least_change_taken_as_resolved": "0.95 eV"}, "conduction offset": {"bar": "missed, with a mean error in a change of 0.70 eV, against a bar of 0.35 and 1.42 for predicting no change", "least_change_taken_as_resolved": "0.95 eV"}}}, "known_limit": "Our DFT code often warns that a k-mesh, which is shifted off Γ, lacks the crystal's symmetry. For 107 bulk crystals with that warning, the HSE06 gaps were within 0.1 eV of VASP's. Its effect on the slabs is untested.", "warnings": ["HSE06 can miss a magnet's gap by over 1 eV. It makes those of iron(III)'s and chromium(III)'s oxides too wide, and those of manganese(II)'s compounds too narrow.", "Nothing tests how far the two crystals would react in time, or whether this interface could be grown. Other faces, endings or oxygen contents can give very different values."], "substrate": {"formula": "NiO", "space_group": "Fm-3m", "lattice_lengths_A": [4.149, 4.149, 4.149], "face": "(100)", "cells_in_the_ending": 1, "outer_planes_before_relaxing": "Ni₂O₂, Ni₂O₂ at 2.1 Å", "on_the_relaxed_bare_face": "each element's outermost atom lies at a depth of 0.0 Å for O and 0.0 Å for Ni", "space_group_note": "The group is that without the spins. The cell was relaxed in a magnetic order of lower symmetry.", "hse06_gap_eV": 4.63, "r2scan_rvv10_gap_without_spin_orbit_coupling_eV": 2.4, "spin_orbit_coupling_included": false, "bare_ionisation_energy_eV": 6.06, "bare_electron_affinity_eV": 1.44}, "film": {"formula": "CuGaO2", "space_group": "R-3m", "lattice_lengths_A": [2.96, 2.96, 17.18], "face": "(01-12)", "cells_in_the_ending": 1, "outer_planes_before_relaxing": "O, CuGa at 0.5 Å, O at 1.1 Å, O at 2.5 Å", "on_the_relaxed_bare_face": "each element's outermost atom lies at a depth of 0.0 Å for O, 0.6 Å for Cu and 0.6 Å for Ga", "note": "The lattice lengths are the unstrained crystal's, and the bare levels the strained film's.", "hse06_gap_eV": 2.44, "r2scan_rvv10_gap_without_spin_orbit_coupling_eV": 1.27, "spin_orbit_coupling_included": true, "bare_ionisation_energy_eV": 6.06, "bare_electron_affinity_eV": 3.62}, "fit": "1 cell of CuGaO₂(01-12) on 1 of NiO(100), with [2-1-10] along [011], in 17.2 Å² and 72 atoms; the film is strained by −0.8% and −1.9% in the plane and +1.6% along its normal", "values": {"valence_offset_eV": 1.07, "conduction_offset_eV": -1.12, "work_of_separation_J_per_m2": 1.83, "shortest_distance_across_A": 1.96, "interface_dipole_eV": 1.07, "alignment": "straddling (type I), with the lower conduction edge in CuGaO₂ and the higher valence edge in CuGaO₂"}, "standard_errors": {}, "definitions": {"valence_offset_eV": "The film's valence edge less the substrate's.", "conduction_offset_eV": "The film's conduction edge less the substrate's.", "work_of_separation_J_per_m2": "The energy to part the interface into two relaxed slabs, with the film still strained.", "shortest_distance_across_A": "The shortest distance between an atom of the substrate and one of the film.", "interface_dipole_eV": "How far joining raises the film's levels against the substrate's, from where a common vacuum level puts them."}, "search": ["the learned potential PET-MAD, with D3's dispersion, relaxed 32 placings, and has a work of separation of 1.58 J/m² for this one", "NiO ends, before relaxing and in one cell of its face, in Ni₂O₂, Ni₂O₂ at 2.1 Å", "CuGaO₂ ends, before relaxing and in one cell of its face, in O, CuGa at 0.5 Å, O at 1.1 Å, O at 2.5 Å", "the potential has no spin, and was given Mg in place of Ni"], "other_endings": [], "bonding": "shortest distance across 1.96 Å (O–Ni, the film's atom first); contacts within 1.17 times their covalent radii and 0.7 Å of both atoms' shortest: O–Ni 5.8 per nm² at 1.96 Å, Ga–O 5.8 per nm² at 2.09 Å, Cu–Ni 5.8 per nm² at 2.75 Å", "magnetism": ["bulk NiO is antiferromagnetic, with 1.6 µB on Ni, which came lowest from 3 collinear starts in VASP's r²SCAN before it was relaxed, by 170 meV for each magnetic atom; longer and non-collinear orders weren't tried, and the real crystal's may differ", "in our DFT code's spheres, which differ from VASP's, its magnetic atoms nearest the interface have 1.5 to 1.6 µB on Ni, against 1.6 µB on Ni at the bare face; inside the slab they have 1.6 µB on Ni", "NiO's cells are counted as magnetic ones, and its slab's moments needn't cancel", "with spins started as in the bulk, the joined cell has 0.0 µB, and its parts 0.0"], "moments_of_the_structures_atoms_bohr_magnetons": [1.56, 0.06, -1.56, -0.06, 1.58, -0.03, -1.58, 0.03, 1.56, -0.0, -1.57, 0.0, 1.57, -0.0, -1.57, 0.0, 1.57, -0.0, -1.57, -0.0, 1.57, 0.0, -1.57, -0.0, 1.57, 0.02, -1.56, 0.01, 1.57, 0.02, -1.55, 0.01, 1.52, -0.08, -1.55, 0.03, 0.0, -0.0, 0.0, -0.0, 0.0, 0.0, -0.0, -0.0, 0.0, 0.0, 0.0, 0.0, 0.0, 0.0, 0.0, 0.0, 0.0, 0.0, 0.0, 0.0, 0.0, 0.0, 0.0, 0.0, 0.0, 0.0, -0.0, 0.0, 0.0, 0.01, 0.0, -0.0, 0.01, 0.04, 0.0, -0.04], "structure": {"cell_A": [[2.936, 0.0, 0.0], [0.0, 5.862, 0.0], [0.0, 0.0, 53.76]], "symbols": "Ni O Ni O Ni O Ni O Ni O Ni O Ni O Ni O Ni O Ni O Ni O Ni O Ni O Ni O Ni O Ni O Ni O Ni O O Cu Ga O O Cu Ga O O Cu Ga O O Cu Ga O O Cu Ga O O Cu Ga O O Cu Ga O O Cu Ga O O Cu Ga O", "substrate_atoms": 36, "positions_from_the_learned_potential_A": [[2.93, 5.84, 7.08], [1.47, 1.44, 7.07], [2.93, 2.91, 7.09], [1.47, 4.37, 7.07], [1.47, 1.44, 9.18], [2.93, 2.91, 9.2], [1.47, 4.37, 9.18], [2.93, 5.84, 9.2], [2.94, 2.91, 11.29], [1.47, 4.37, 11.3], [2.94, 5.84, 11.29], [1.47, 1.44, 11.3], [1.47, 4.37, 13.4], [0.0, 5.84, 13.4], [1.47, 1.44, 13.4], [0.0, 2.91, 13.4], [0.0, 5.84, 15.47], [1.47, 1.45, 15.47], [0.0, 2.91, 15.47], [1.47, 4.38, 15.47], [1.47, 1.45, 17.55], [0.0, 2.92, 17.55], [1.47, 4.38, 17.55], [0.0, 5.85, 17.55], [0.0, 2.92, 19.66], [1.47, 4.38, 19.63], [0.0, 5.84, 19.65], [1.47, 1.45, 19.64], [1.47, 4.39, 21.77], [0.0, 5.83, 21.73], [1.47, 1.45, 21.74], [0.0, 2.94, 21.75], [0.0, 0.02, 23.87], [1.47, 1.43, 23.75], [0.0, 2.85, 23.87], [1.47, 4.43, 23.98], [0.0, 5.12, 46.69], [0.0, 1.0, 46.08], [1.47, 4.13, 46.05], [0.0, 2.8, 45.63], [1.47, 4.44, 44.13], [1.47, 0.32, 43.59], [0.0, 3.23, 43.65], [1.47, 2.08, 43.07], [0.0, 3.77, 41.7], [0.0, 5.52, 41.15], [1.47, 2.59, 41.15], [0.0, 1.4, 40.6], [1.47, 3.05, 39.21], [1.47, 4.8, 38.65], [0.0, 1.87, 38.65], [1.47, 0.68, 38.1], [0.0, 2.33, 36.71], [0.0, 4.08, 36.16], [1.47, 1.15, 36.16], [0.0, 5.83, 35.61], [1.47, 1.62, 34.21], [1.47, 3.36, 33.66], [0.0, 0.43, 33.66], [1.47, 5.11, 33.11], [0.0, 0.9, 31.72], [0.0, 2.64, 31.17], [1.47, 5.57, 31.17], [0.0, 4.39, 30.61], [1.47, 0.23, 29.23], [1.47, 1.99, 28.7], [0.0, 4.9, 28.68], [1.47, 3.75, 28.15], [0.0, 5.37, 26.63], [0.01, 1.32, 26.53], [1.47, 4.13, 26.17], [0.0, 2.99, 25.83]], "relaxed_positions_A": [[2.93, 5.84, 7.08], [1.47, 1.44, 7.07], [2.93, 2.91, 7.09], [1.47, 4.37, 7.07], [1.47, 1.44, 9.18], [2.93, 2.91, 9.2], [1.47, 4.37, 9.18], [2.93, 5.84, 9.2], [2.94, 2.91, 11.29], [1.47, 4.37, 11.3], [2.94, 5.84, 11.29], [1.47, 1.44, 11.3], [1.47, 4.37, 13.4], [0.0, 5.84, 13.4], [1.47, 1.44, 13.4], [0.0, 2.91, 13.4], [0.0, 5.84, 15.47], [1.47, 1.45, 15.47], [0.0, 2.91, 15.47], [1.47, 4.38, 15.47], [1.47, 1.45, 17.55], [0.0, 2.92, 17.55], [1.47, 4.38, 17.55], [0.0, 5.85, 17.55], [0.0, 2.93, 19.63], [1.47, 4.39, 19.64], [0.0, 5.85, 19.63], [1.47, 1.46, 19.62], [1.47, 4.41, 21.74], [0.0, 5.83, 21.73], [1.47, 1.47, 21.69], [0.0, 2.98, 21.71], [0.0, 0.11, 23.83], [1.47, 1.49, 23.66], [0.0, 2.93, 23.79], [1.47, 4.52, 24.05], [0.0, 5.09, 46.64], [0.0, 0.97, 46.03], [1.47, 4.1, 46.0], [0.0, 2.76, 45.58], [1.47, 4.41, 44.08], [1.47, 0.29, 43.54], [0.0, 3.2, 43.6], [1.47, 2.04, 43.02], [0.0, 3.74, 41.65], [0.0, 5.48, 41.1], [1.47, 2.55, 41.1], [0.0, 1.37, 40.55], [1.47, 3.02, 39.16], [1.47, 4.77, 38.6], [0.0, 1.83, 38.6], [1.47, 0.65, 38.05], [0.0, 2.3, 36.66], [0.0, 4.05, 36.11], [1.47, 1.12, 36.11], [0.0, 5.79, 35.56], [1.47, 1.58, 34.16], [1.47, 3.33, 33.61], [0.0, 0.4, 33.61], [1.47, 5.07, 33.06], [0.0, 0.86, 31.67], [0.0, 2.61, 31.12], [1.47, 5.54, 31.12], [0.0, 4.35, 30.57], [1.47, 0.18, 29.19], [1.47, 1.94, 28.66], [0.0, 4.84, 28.63], [1.47, 3.68, 28.1], [0.0, 5.33, 26.66], [0.0, 1.24, 26.34], [1.47, 4.12, 26.1], [0.0, 2.95, 25.75]], "largest_force_eV_per_A": 0.063}, "run_times": ["structure search with the learned potential PET-MAD and D3 (72 atoms): 202 s on 16 vCPUs (AMD EPYC).", "r²SCAN+rVV10 potentials and edges of a bulk crystal in our DFT code, 2 runs (4 atoms): 4 to 7 s each on 16 vCPUs (AMD EPYC).", "HSE06 band edges of a bulk crystal in our DFT code, 2 runs (4 atoms): 9 to 13 s each on 16 vCPUs (AMD EPYC, Intel Xeon).", "r²SCAN+rVV10 relaxation of a slab in our DFT code, 3 runs (36 to 72 atoms): 53 to 1,392 s each on 16 vCPUs (AMD EPYC, Intel Xeon).", "r²SCAN+rVV10 single point of a slab in our DFT code, 3 runs (36 to 72 atoms): 41 to 220 s each on 16 vCPUs (AMD EPYC, Intel Xeon)."]}